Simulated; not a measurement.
{"formula": "CdP15", "space_group": "P-1", "property": "Bader charges", "method": {"name": "r²SCAN+rVV10, with Bader's analysis of the density", "program": "our DFT code", "known_error": "In our tests on over 100 crystals, our DFT code's and VASP's mean charges of an element differed by 0.01 e in the median, and by about 0.3 e at most, in perchlorates, where our DFT code's match a calculation with all the electrons."}, "notes": ["Sites are numbered by element in the order of the structure's list, and are given only where an element's atoms differ by 0.05 e or more.", "A Bader charge is not an oxidation state: in a salt it's usually smaller, and in an alloy it also counts how the atoms share the space.", "Our own script averages the atoms' charges, and gives any maximum of the density on a bond between two like atoms of a non-metal or metalloid to those atoms.", "Electrons between the atoms, as in an electride, count as an atom's unless the density has a maximum there."], "caution": "The crystal's structure or ground state is in some doubt; see the notes after the results.", "values": {"mean_charges_e": {"Cd": 0.7, "P": -0.05}, "charges_of_unlike_sites_e": {"P1": -0.02, "P2": -0.15, "P3": 0.03, "P4": -0.12, "P5": 0.0, "P6": -0.02, "P7": 0.03, "P8": -0.05, "P9": -0.12, "P10": 0.0, "P11": -0.23, "P12": -0.01, "P13": 0.02, "P14": -0.05, "P15": -0.02}, "mean_basin_volumes_Å3": {"Cd": 20.9, "P": 20.0}}, "structure": {"cell": {"a": 7.021, "b": 9.038, "c": 11.041, "alpha": 100.28, "beta": 99.5, "gamma": 106.57}, "sites": [["Cd", "2i", 0.1948, 0.2738, 0.5125], ["P", "2i", 0.0681, 0.4534, 0.2316], ["P", "2i", 0.0428, 0.8426, 0.3413], ["P", "2i", 0.1079, 0.2444, 0.8643], ["P", "2i", 0.1165, 0.6507, 0.6416], ["P", "2i", 0.1746, 0.8249, 0.0675], ["P", "2i", 0.1683, 0.502, 0.909], ["P", "2i", 0.2031, 0.0749, 0.1416], ["P", "2i", 0.2534, 0.689, 0.3519], ["P", "2i", 0.2631, 0.0715, 0.3481], ["P", "2i", 0.2623, 0.8857, 0.7754], ["P", "2i", 0.3768, 0.5595, 0.6394], ["P", "2i", 0.4227, 0.7738, 0.214], ["P", "2i", 0.4542, 0.5768, 0.842], ["P", "2i", 0.4254, 1, 0.6468], ["P", "2i", 0.4954, 0.1665, 0.0892]], "relaxed_in": "r²SCAN+rVV10", "starting_structure": "a guess, made by putting other elements into another crystal's structure, and relaxing or resizing it with learned potentials"}, "ground_state": {"method": "r²SCAN+rVV10", "program": "our DFT code", "energy_above_hull_meV_per_atom": 58, "magnetic_order": "none"}, "notes_on_the_results": {"notes": ["The remaining notes are on the crystal's structure and ground state.", "The crystal's relaxation moved far from the starting structure.", "The ground state's Fermi level lies about 0.6 eV above a gap of about 0.9 eV, with 2 electrons between them for every 32 atoms."]}, "run_times": {"this_property": ["Our DFT code, r²SCAN+rVV10 single point with Bader charges (32 atoms, 140 k-points): 71 s on 16 vCPUs (Intel Xeon)."]}}